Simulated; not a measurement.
{"subject": "Diffusion of Pt along the (10-11)[1-210] symmetric tilt boundary of Ru (hcp)", "series": ["Solutes and the host's own atoms diffusing along the (10-11)[1-210] symmetric tilt boundary of Ru (hcp), in which the moving element changes", "Diffusion of Pt along grain boundaries of Ru (hcp), in which the boundary changes", "Diffusion of Pt along the (10-11)[1-210] symmetric tilt boundary of metals, in which the host changes"], "method": "Plane-wave PAW r²SCAN, at a cutoff of 570 eV, with no spin–orbit coupling, zero-point energy, tunnelling or entropy. The periodic cell has 140 sites and one defect, 8.3 Å from its images. Its size is fixed, as are the atoms at its second boundary, 14.4 Å away. The perfect crystal's cell has 96 sites, and meshes that are about as dense. A learned potential proposed the defect's forms and the hops between them, some of several atoms at once, within about 4.5 Å of the boundary. An optimiser of ours then relaxed on r²SCAN's forces the forms that might be lowest, and the forms and saddles of the lowest routes, aiming at 0.03 eV/Å, on 6 k-points and with a Gaussian smearing of 0.25 eV. Those runs had no spin. It passed by those of the host's hops that the potential, corrected by the case's DFT results, put about 0.3 eV or more under their route's top. Hops in which atoms pass from site to site in a ring round the cell were left out. Each relaxed hop was traced from end to end, in steps that move no atom by more than about 1 Å, so a short one may have no points but its ends and its top. No frequencies were calculated. Each energy is a single point on 29 k-points, with a search for lower electronic states, extrapolated from a smearing of 0.15 eV. There the program solves a few k-points and interpolates to the rest, and the search's trials take a coarser mesh. The other methods are such single points on r²SCAN's deciding structures, on 29 k-points, scaled to their own volume of Ru: PBEsol (360 eV, lengths × 0.9954) and RPBE (360 eV, lengths × 1.0116). Lengths, charges and moments are r²SCAN's. A route is a chain of hops that carries Pt on without end, at least partly along the named direction, and its migration barrier is its highest point over that defect's lowest form. A guest and its vacancy or extra atom travel together, within about half the cell's width, so routes on which they part are left out. Each activation energy counts from the lowest state in its own cell, so where the boundary binds the mover it can have a higher one than the crystal and still carry more. An activation energy adds the cost of forming that defect from the lowest state of Pt in the same cell, with the host's atoms taken from or given to the perfect crystal.", "known_errors": "In random cases without a gap, a second search, twice as hard and on another potential, changed the easiest direction's value by 0.03 eV on average (2% of the mean value), and by over 0.1 eV in 4 of 32, and the other direction's by 0.02 eV on average (1% of the mean value), and by over 0.1 eV in 3 of 32. In tests, mostly of metals' grain boundaries, a new search in a cell of about twice the area changed the easiest direction's value by 0.15 eV on average (8% of the mean value), and by over 0.1 eV in 7 of 12, and the other direction's by 0.13 eV on average (6% of the mean value), and by over 0.1 eV in 3 of 11. One ordered boundary or interface at 0 K isn't a real one, which is more disordered and has many routes.", "lab_check": "This sort missed its lab check, of activation energies in metals. Differences between guests in one metal were off by 0.41 eV, or 148% of their measured size. Differences between metals' self-diffusion were off by 0.50 eV, or 54% of their measured size. Most guests' measurements are of the triple product, which includes segregation, and were compared with the route's top over the guest in the perfect crystal. The median of three of our higher-energy boundaries stood for a polycrystal. Each was taken in its easiest direction, though a real polycrystal needs the harder ones too.", "clean_boundary": {"method": "r²SCAN", "crystal": "hcp", "disorientation_deg": 57.59, "energy_J_m2": 0.591, "excess_volume_A": 0.06, "work_of_separation_J_m2": 5.73, "roomiest_hole_radius_A": 1.89, "roomiest_hole_radius_in_the_bulk_A": 1.89, "repeat_in_coincidence_cells": 1, "found_by": "A search of 1,969 trials on interatomic potentials, ranked by the learned PET-MAD, varied the grains' slide, the boundary's number of atoms and its repeat, at the crystal's composition. r²SCAN relaxed the lowest candidates, and this is the lowest of those that ended soundly, or the simplest that ties with it."}, "in_the_perfect_crystal": [{"defect": "Pt on a site", "searched": {"PET-MAD": {"starts": 5, "forms": 1}, "r²SCAN": {"forms": 1}}, "forms": [{"form": "A", "Pt": {"neighbours_A": {"Ru": [2.67, 2.67, 2.67, 2.67, 2.67, 2.67, 2.72, 2.72, 2.72, 2.72, 2.72, 2.72]}, "next_atom_beyond_those_A": 3.78, "Voronoi_volume_A3": 13.9, "from_the_nearest_Ru_site_A": 0.0, "Bader_charge_e": -0.56}, "over_the_lowest_form_eV": {"r²SCAN": 0.0}}], "lowest_form_over_the_lowest_state_of_Pt_here_eV": {"r²SCAN": 0.0, "PBEsol": 0.0, "RPBE": 0.0}}, {"defect": "Pt in place of Ru, with one Ru vacancy", "searched": {"PET-MAD": {"starts": 40, "forms": 8, "paths": 27}, "r²SCAN": {"forms": 4, "paths": 3, "further_tops_looked_at": 2}}, "forms": [{"form": "A", "Pt": {"neighbours_A": {"Ru": [2.66, 2.66, 2.66, 2.66, 2.68, 2.68, 2.7, 2.7, 2.73, 2.74, 2.78]}, "next_atom_beyond_those_A": 3.74, "Voronoi_volume_A3": 14.9, "from_the_nearest_Ru_site_A": 0.04, "Bader_charge_e": -0.57}, "emptiest_Ru_site_before_it_was_emptied": {"neighbours_A": {"Ru": [2.64, 2.64, 2.64, 2.64, 2.64, 2.64, 2.7, 2.7, 2.7, 2.7, 2.7, 2.7]}, "next_atom_beyond_those_A": 3.78, "Voronoi_volume_A3": 13.5}, "nearest_atom_to_that_site_now_A": 2.61, "Pt_to_that_A": 2.67, "over_the_lowest_form_eV": {"r²SCAN": 0.0}}, {"form": "B", "Pt": {"neighbours_A": {"Ru": [2.67, 2.67, 2.67, 2.67, 2.67, 2.67, 2.72, 2.72, 2.72, 2.72, 2.73, 2.73]}, "next_atom_beyond_those_A": 3.77, "Voronoi_volume_A3": 13.9, "from_the_nearest_Ru_site_A": 0.0, "Bader_charge_e": -0.56}, "emptiest_Ru_site_before_it_was_emptied": {"neighbours_A": {"Ru": [2.64, 2.64, 2.64, 2.64, 2.64, 2.64, 2.7, 2.7, 2.7, 2.7, 2.7, 2.7]}, "next_atom_beyond_those_A": 3.78, "Voronoi_volume_A3": 13.5}, "nearest_atom_to_that_site_now_A": 2.61, "Pt_to_that_A": 4.69, "over_the_lowest_form_eV": {"r²SCAN": 0.26}}], "lowest_form_over_the_lowest_state_of_Pt_here_eV": {"r²SCAN": 2.6, "PBEsol": 2.83, "RPBE": 2.44}, "main_hops": [{"hop": 1, "between_forms": ["A", "A"], "atoms_that_move_A": [["Pt", 2.63]], "Pt_at_the_top": {"neighbours_A": {"Ru": [2.44, 2.49, 2.49, 2.58, 2.81, 2.81, 2.82, 2.82]}, "next_atom_beyond_those_A": 3.48, "Voronoi_volume_A3": 17.1, "Bader_charge_e": -0.45}, "top_over_its_two_ends_eV": {"r²SCAN": [2.25, 2.25]}, "top_over_the_lowest_form_eV": {"r²SCAN": 2.25}}, {"hop": 2, "between_forms": ["A", "A"], "atoms_that_move_A": [["Ru", 2.71]], "Ru_at_the_top": {"neighbours_A": {"Ru": [2.36, 2.45, 2.45, 2.79, 2.79, 2.79, 2.79], "Pt": [2.6]}, "next_atom_beyond_those_A": 3.46, "Voronoi_volume_A3": 16.8, "Bader_charge_e": 0.15}, "top_over_its_two_ends_eV": {"r²SCAN": [2.33, 2.33]}, "top_over_the_lowest_form_eV": {"r²SCAN": 2.33}}, {"hop": 3, "between_forms": ["A", "B"], "atoms_that_move_A": [["Ru", 2.67]], "Ru_at_the_top": {"neighbours_A": {"Ru": [2.39, 2.44, 2.44, 2.55, 2.8, 2.8, 2.83, 2.83]}, "next_atom_beyond_those_A": 3.45, "Voronoi_volume_A3": 16.8, "Bader_charge_e": 0.1}, "top_over_its_two_ends_eV": {"r²SCAN": [2.43, 2.17]}, "top_over_the_lowest_form_eV": {"r²SCAN": 2.43}}], "lowest_route_in_any_direction": {"hops_in_a_repeat": 5, "repeat_A": 2.7, "highest_hop": 3, "migration_barrier_eV": {"r²SCAN": 2.43, "PBEsol": 2.51, "RPBE": 2.24}}}, {"defect": "Pt as an interstitial, or on a site beside an interstitial Ru atom", "not_calculated": "The learned potential put this defect's forms, and any routes that it found, over 1 eV above another's."}], "at_the_boundary": [{"defect": "Pt on a site", "searched": {"PET-MAD": {"starts": 22, "forms": 6}, "r²SCAN": {"forms": 6}}, "forms": [{"form": "A", "Pt": {"height_A": 1.89, "neighbours_A": {"Ru": [2.64, 2.64, 2.64, 2.71, 2.72, 2.72, 2.72, 2.73, 2.73, 2.73, 2.77, 2.77]}, "next_atom_beyond_those_A": 3.73, "Voronoi_volume_A3": 14.1, "from_the_nearest_Ru_site_A": 0.04, "Bader_charge_e": -0.58}, "over_the_lowest_form_eV": {"r²SCAN": 0.0}}, {"form": "B", "Pt": {"height_A": 2.27, "neighbours_A": {"Ru": [2.56, 2.64, 2.66, 2.66, 2.71, 2.71, 2.72, 2.72, 2.72, 2.73, 2.91, 2.91]}, "next_atom_beyond_those_A": 3.71, "Voronoi_volume_A3": 14.2, "from_the_nearest_Ru_site_A": 0.01, "Bader_charge_e": -0.55}, "over_the_lowest_form_eV": {"r²SCAN": 0.03}}, {"form": "C", "Pt": {"height_A": 0.0, "neighbours_A": {"Ru": [2.58, 2.58, 2.64, 2.64, 2.64, 2.64, 2.65, 2.66, 2.66, 2.71, 2.71]}, "next_atom_beyond_those_A": 3.7, "Voronoi_volume_A3": 13.5, "from_the_nearest_Ru_site_A": 0.02, "Bader_charge_e": -0.58}, "over_the_lowest_form_eV": {"r²SCAN": 0.05}}], "lowest_form_over_the_lowest_state_of_Pt_here_eV": {"r²SCAN": 0.0, "PBEsol": 0.0, "RPBE": 0.0}}, {"defect": "Pt in place of Ru, with one Ru vacancy", "searched": {"PET-MAD": {"starts": 134, "forms": 106, "paths": 280}, "r²SCAN": {"forms": 17, "paths": 12, "further_tops_looked_at": 14}}, "forms": [{"form": "A", "Pt": {"height_A": 2.12, "neighbours_A": {"Ru": [2.64, 2.66, 2.67, 2.72, 2.72, 2.75, 2.75, 2.78, 2.78, 2.78, 2.78]}, "next_atom_beyond_those_A": 3.58, "Voronoi_volume_A3": 15.6, "from_the_nearest_Ru_site_A": 0.17, "Bader_charge_e": -0.54}, "emptiest_Ru_site_before_it_was_emptied": {"height_A": 0.0, "neighbours_A": {"Ru": [2.53, 2.53, 2.61, 2.61, 2.61, 2.61, 2.62, 2.62, 2.62, 2.7, 2.7]}, "next_atom_beyond_those_A": 3.7, "Voronoi_volume_A3": 13.0}, "nearest_atom_to_that_site_now_A": 2.36, "Pt_to_that_A": 2.36, "over_the_lowest_form_eV": {"r²SCAN": 0.0}}, {"form": "B", "Pt": {"height_A": 1.85, "neighbours_A": {"Ru": [2.61, 2.65, 2.68, 2.69, 2.7, 2.71, 2.72, 2.74, 2.74, 2.74, 2.76]}, "next_atom_beyond_those_A": 3.73, "Voronoi_volume_A3": 15.0, "from_the_nearest_Ru_site_A": 0.05, "Bader_charge_e": -0.57}, "emptiest_Ru_site_before_it_was_emptied": {"height_A": 0.0, "neighbours_A": {"Ru": [2.53, 2.53, 2.61, 2.61, 2.61, 2.61, 2.62, 2.62, 2.62, 2.7, 2.7]}, "next_atom_beyond_those_A": 3.7, "Voronoi_volume_A3": 13.0}, "nearest_atom_to_that_site_now_A": 2.42, "Pt_to_that_A": 2.57, "over_the_lowest_form_eV": {"r²SCAN": 0.05}}, {"form": "C", "Pt": {"height_A": 2.26, "neighbours_A": {"Ru": [2.55, 2.64, 2.65, 2.65, 2.71, 2.71, 2.72, 2.72, 2.73, 2.73, 2.88, 2.89]}, "next_atom_beyond_those_A": 3.71, "Voronoi_volume_A3": 14.1, "from_the_nearest_Ru_site_A": 0.02, "Bader_charge_e": -0.55}, "emptiest_Ru_site_before_it_was_emptied": {"height_A": 0.0, "neighbours_A": {"Ru": [2.53, 2.53, 2.61, 2.61, 2.61, 2.61, 2.62, 2.62, 2.62, 2.7, 2.7]}, "next_atom_beyond_those_A": 3.7, "Voronoi_volume_A3": 13.0}, "nearest_atom_to_that_site_now_A": 2.41, "Pt_to_that_A": 4.59, "over_the_lowest_form_eV": {"r²SCAN": 0.29}}, {"form": "D", "Pt": {"height_A": 2.26, "neighbours_A": {"Ru": [2.55, 2.65, 2.65, 2.66, 2.7, 2.7, 2.71, 2.72, 2.72, 2.73, 2.92, 2.92]}, "next_atom_beyond_those_A": 3.69, "Voronoi_volume_A3": 14.1, "from_the_nearest_Ru_site_A": 0.02, "Bader_charge_e": -0.57}, "emptiest_Ru_site_before_it_was_emptied": {"height_A": 0.0, "neighbours_A": {"Ru": [2.53, 2.53, 2.61, 2.61, 2.61, 2.61, 2.62, 2.62, 2.62, 2.7, 2.7]}, "next_atom_beyond_those_A": 3.7, "Voronoi_volume_A3": 13.0}, "nearest_atom_to_that_site_now_A": 2.41, "Pt_to_that_A": 3.68, "over_the_lowest_form_eV": {"r²SCAN": 0.31}}, {"form": "E", "Pt": {"height_A": 2.28, "neighbours_A": {"Ru": [2.53, 2.63, 2.64, 2.66, 2.68, 2.71, 2.74, 2.76, 2.78, 2.9, 2.94]}, "next_atom_beyond_those_A": 3.57, "Voronoi_volume_A3": 15.5, "from_the_nearest_Ru_site_A": 0.06, "Bader_charge_e": -0.54}, "emptiest_Ru_site_before_it_was_emptied": {"height_A": 2.28, "neighbours_A": {"Ru": [2.53, 2.61, 2.63, 2.63, 2.68, 2.68, 2.68, 2.68, 2.7, 2.7, 2.89, 2.89]}, "next_atom_beyond_those_A": 3.7, "Voronoi_volume_A3": 13.7}, "nearest_atom_to_that_site_now_A": 2.41, "Pt_to_that_A": 2.64, "over_the_lowest_form_eV": {"r²SCAN": 0.67}}, {"form": "F", "Pt": {"height_A": 0.07, "neighbours_A": {"Ru": [2.55, 2.6, 2.61, 2.62, 2.63, 2.63, 2.66, 2.68, 2.71, 2.75]}, "next_atom_beyond_those_A": 3.62, "Voronoi_volume_A3": 14.8, "from_the_nearest_Ru_site_A": 0.12, "Bader_charge_e": -0.57}, "emptiest_Ru_site_before_it_was_emptied": {"height_A": 1.88, "neighbours_A": {"Ru": [2.61, 2.61, 2.61, 2.67, 2.68, 2.68, 2.7, 2.7, 2.72, 2.72, 2.72, 2.72]}, "next_atom_beyond_those_A": 3.76, "Voronoi_volume_A3": 13.6}, "nearest_atom_to_that_site_now_A": 2.49, "Pt_to_that_A": 2.49, "over_the_lowest_form_eV": {"r²SCAN": 0.71}}, {"form": "G", "Pt": {"height_A": 2.27, "neighbours_A": {"Ru": [2.56, 2.63, 2.65, 2.66, 2.71, 2.72, 2.72, 2.73, 2.75, 2.75, 2.9, 2.91]}, "next_atom_beyond_those_A": 3.7, "Voronoi_volume_A3": 14.2, "from_the_nearest_Ru_site_A": 0.02, "Bader_charge_e": -0.57}, "emptiest_Ru_site_before_it_was_emptied": {"height_A": 1.88, "neighbours_A": {"Ru": [2.61, 2.61, 2.61, 2.67, 2.68, 2.68, 2.7, 2.7, 2.72, 2.72, 2.72, 2.72]}, "next_atom_beyond_those_A": 3.76, "Voronoi_volume_A3": 13.6}, "nearest_atom_to_that_site_now_A": 2.5, "Pt_to_that_A": 3.74, "over_the_lowest_form_eV": {"r²SCAN": 0.87}}], "lowest_form_over_the_lowest_state_of_Pt_here_eV": {"r²SCAN": 1.68, "PBEsol": 1.86, "RPBE": 1.6}, "main_hops": [{"hop": 1, "between_forms": ["E", "E"], "atoms_that_move_A": [["Pt", 2.58]], "Pt_at_the_top": {"height_A": 2.1, "neighbours_A": {"Ru": [2.5, 2.58, 2.59, 2.6, 2.6, 2.68, 2.78, 2.85]}, "next_atom_beyond_those_A": 3.24, "Voronoi_volume_A3": 16.9, "Bader_charge_e": -0.49}, "top_over_its_two_ends_eV": {"r²SCAN": [0.96, 0.96]}, "top_over_the_lowest_form_eV": {"r²SCAN": 1.63}}, {"hop": 2, "between_forms": ["D", "E"], "atoms_that_move_A": [["Ru", 2.3]], "Ru_at_the_top": {"height_A": 0.99, "neighbours_A": {"Ru": [2.51, 2.52, 2.53, 2.54]}, "next_atom_beyond_those_A": 2.83, "Voronoi_volume_A3": 16.9, "Bader_charge_e": 0.06, "moment_muB": 0.49}, "top_over_its_two_ends_eV": {"r²SCAN": [1.77, 1.41]}, "top_over_the_lowest_form_eV": {"r²SCAN": 2.08}}, {"hop": 3, "between_forms": ["B", "F"], "atoms_that_move_A": [["Pt", 2.45]], "Pt_at_the_top": {"height_A": 0.77, "neighbours_A": {"Ru": [2.42, 2.49, 2.5, 2.56, 2.76, 2.86, 2.92, 2.93]}, "next_atom_beyond_those_A": 3.42, "Voronoi_volume_A3": 17.1, "Bader_charge_e": -0.46}, "top_over_its_two_ends_eV": {"r²SCAN": [2.46, 1.81]}, "top_over_the_lowest_form_eV": {"r²SCAN": 2.52}}, {"hop": 4, "between_forms": ["one that isn't listed", "one that isn't listed"], "atoms_that_move_A": [["Ru", 2.47]], "Ru_at_the_top": {"height_A": 0.79, "neighbours_A": {"Ru": [2.37, 2.45, 2.46, 2.53, 2.75, 2.81, 2.91, 2.91]}, "next_atom_beyond_those_A": 3.45, "Voronoi_volume_A3": 16.6, "Bader_charge_e": 0.08}, "top_over_the_lowest_form_eV": {"r²SCAN": 2.63}}, {"hop": 5, "between_forms": ["C", "G"], "atoms_that_move_A": [["Ru", 2.49]], "Ru_at_the_top": {"height_A": 0.77, "neighbours_A": {"Ru": [2.37, 2.44, 2.48, 2.51, 2.74, 2.83, 2.93, 2.94]}, "next_atom_beyond_those_A": 3.42, "Voronoi_volume_A3": 16.6, "Bader_charge_e": 0.07}, "top_over_its_two_ends_eV": {"r²SCAN": [2.38, 1.81]}, "top_over_the_lowest_form_eV": {"r²SCAN": 2.68}}], "lowest_route_along_[1-210]": {"hops_in_a_repeat": 7, "repeat_A": {"[1-210]": 2.7, "[10-1-2]": 0.0}, "highest_hop": 2, "migration_barrier_eV": {"r²SCAN": 2.08, "PBEsol": 2.13, "RPBE": 1.9}}, "lowest_route_along_[10-1-2]": {"hops_in_a_repeat": 18, "repeat_A": {"[1-210]": 1.35, "[10-1-2]": 4.86}, "highest_hop": 5, "migration_barrier_eV": {"r²SCAN": 2.68, "PBEsol": 2.75, "RPBE": 2.46}}}, {"defect": "Pt as an interstitial, or on a site beside an interstitial Ru atom", "not_calculated": "The learned potential put this defect's forms, and any routes that it found, over 1 eV above another's."}], "result": {"in the perfect crystal": {"carried_in_r²SCAN_by": "Pt in place of Ru, with one Ru vacancy", "activation_energy_eV": {"r²SCAN": 5.03, "PBEsol": 5.34, "RPBE": 4.68}}, "along [1-210]": {"carried_in_r²SCAN_by": "Pt in place of Ru, with one Ru vacancy", "activation_energy_eV": {"r²SCAN": 3.76, "PBEsol": 3.99, "RPBE": 3.5}}, "along [10-1-2]": {"carried_in_r²SCAN_by": "Pt in place of Ru, with one Ru vacancy", "activation_energy_eV": {"r²SCAN": 4.36, "PBEsol": 4.62, "RPBE": 4.05}}, "segregation_energy_eV_negative_if_bound": {"r²SCAN": -0.07, "PBEsol": -0.06, "RPBE": -0.06}, "easiest_top_over_the_lowest_state_in_the_perfect_crystal_eV": {"r²SCAN": 3.7, "PBEsol": 3.93, "RPBE": 3.44}, "easiest_direction_less_the_perfect_crystal_eV": {"r²SCAN": -1.27, "PBEsol": -1.35, "RPBE": -1.18}, "agreement": "The methods agree on the sign. In r²SCAN, PBEsol and RPBE the activation energy is lower along the boundary. They span 0.17 eV, or 13% of the largest.", "with_the_segregation_energy_counted": {"about": "That difference plus the segregation energy is the change in the activation energy of the flux of Pt, while it's dilute and in equilibrium with the perfect crystal. A strongly bound one soon fills its sites, and then gains less.", "easiest_direction_less_the_perfect_crystal_eV": {"r²SCAN": -1.33, "PBEsol": -1.41, "RPBE": -1.24}, "agreement": "The methods agree on the sign. In r²SCAN, PBEsol and RPBE that flux has a lower activation energy along the boundary. They span 0.17 eV, or 12% of the largest."}, "log10_rates": {"about": "The common logarithm of (kT/h) exp(−E/kT), per second, with that activation energy as E. The prefactor is assumed, and entropies and correlation are left out, so it may be off by a few powers of ten.", "at_100_C": {"easiest direction": {"r²SCAN": -37.9, "PBEsol": -41.0, "RPBE": -34.4, "spread": 6.6}, "perfect crystal": {"r²SCAN": -55.0, "PBEsol": -59.2, "RPBE": -50.3, "spread": 8.9}}, "at_400_C": {"easiest direction": {"r²SCAN": -15.0, "PBEsol": -16.7, "RPBE": -13.1, "spread": 3.6}, "perfect crystal": {"r²SCAN": -24.5, "PBEsol": -26.8, "RPBE": -21.9, "spread": 4.9}}}}, "structures": {"of": "Pt in place of Ru, with one Ru vacancy, at the boundary, relaxed in r²SCAN", "cell_A": [[6.7603, -4.8633, 0.0], [6.7603, 4.8633, 0.0], [0.0, 0.0, 28.8611]], "boundary_at_z_A": 14.43, "symbols": "Ru Ru Ru Ru Ru Ru Ru Ru Ru Ru Ru Ru Ru Ru Ru Ru Ru Ru Ru Ru Ru Ru Ru Ru Ru Ru Ru Ru Ru Ru Ru Ru Ru Ru Ru Ru Ru Ru Ru Ru Ru Ru Ru Ru Ru Ru Ru Ru Ru Ru Ru Ru Ru Ru Ru Ru Ru Ru Ru Ru Ru Ru Ru Ru Ru Ru Ru Ru Ru Ru Ru Ru Ru Ru Ru Ru Ru Ru Ru Ru Ru Ru Ru Ru Ru Ru Ru Ru Ru Ru Ru Ru Ru Ru Ru Ru Ru Ru Ru Ru Ru Ru Ru Ru Ru Ru Ru Ru Ru Ru Ru Ru Ru Ru Ru Ru Ru Ru Ru Ru Ru Ru Ru Ru Ru Ru Ru Ru Ru Ru Ru Ru Ru Ru Ru Ru Ru Ru Pt", "lowest_form_A": [[2.03, 2.2, 0.0], [0.68, 4.43, 0.0], [0.68, 0.77, 1.88], [0.68, 0.77, 26.98], [4.73, 2.2, 0.0], [3.38, 4.43, 0.0], [3.38, 0.77, 1.88], [3.38, 0.77, 26.98], [7.44, 2.2, 0.0], [6.08, 4.43, 0.0], [6.08, 0.77, 1.88], [6.08, 0.77, 26.98], [10.14, 2.2, 0.0], [8.79, 4.43, 0.0], [8.79, 0.77, 1.88], [8.79, 0.77, 26.98], [12.84, 2.2, 0.0], [11.49, 4.43, 0.0], [11.49, 0.77, 1.88], [11.49, 0.77, 26.98], [0.67, 3.35, 2.28], [2.03, 1.86, 3.98], [-0.68, 4.47, 4.3], [0.67, 2.98, 6.03], [2.03, 0.74, 6.37], [-0.68, 4.11, 8.08], [0.67, 1.87, 8.43], [2.02, 0.38, 10.14], [-0.68, 3.0, 10.47], [0.67, 4.11, 12.57], [-0.62, 2.66, 14.47], [0.67, 4.08, 16.3], [0.67, 1.5, 16.6], [-0.67, 2.98, 18.38], [2.02, 0.38, 18.72], [0.67, 1.86, 20.43], [-0.68, 4.11, 20.78], [2.03, 0.74, 22.49], [0.67, 2.98, 22.83], [-0.68, 4.47, 24.56], [2.03, 1.85, 24.88], [0.67, 3.34, 26.58], [3.38, 3.35, 2.28], [4.73, 1.86, 3.98], [2.03, 4.47, 4.3], [3.38, 2.98, 6.03], [4.73, 0.74, 6.38], [2.03, 4.11, 8.08], [3.38, 1.87, 8.43], [4.73, 0.38, 10.15], [2.02, 3.0, 10.47], [3.38, 1.49, 12.16], [3.37, 4.08, 12.55], [1.97, 2.66, 14.47], [3.36, 0.42, 14.43], [3.38, 4.09, 16.32], [3.37, 1.5, 16.7], [2.01, 2.98, 18.38], [4.73, 0.37, 18.71], [3.38, 1.87, 20.43], [2.03, 4.11, 20.78], [4.73, 0.74, 22.48], [3.38, 2.98, 22.83], [2.03, 4.47, 24.56], [4.73, 1.85, 24.88], [3.38, 3.34, 26.58], [6.08, 3.34, 2.28], [7.44, 1.86, 3.98], [4.73, 4.47, 4.3], [6.08, 2.99, 6.02], [7.43, 0.74, 6.38], [4.74, 4.12, 8.1], [6.08, 1.87, 8.43], [7.43, 0.38, 10.14], [4.75, 3.0, 10.5], [6.08, 1.5, 12.17], [6.08, 4.06, 12.57], [4.75, 2.68, 14.44], [6.05, 0.41, 14.43], [6.09, 4.1, 16.3], [6.08, 1.51, 16.7], [4.74, 3.0, 18.37], [7.43, 0.38, 18.72], [6.08, 1.87, 20.44], [4.73, 4.11, 20.77], [7.43, 0.74, 22.48], [6.08, 2.98, 22.84], [4.73, 4.47, 24.56], [7.44, 1.86, 24.88], [6.08, 3.34, 26.58], [8.79, 3.34, 2.28], [10.14, 1.86, 3.98], [7.44, 4.47, 4.3], [8.79, 2.99, 6.02], [10.14, 0.74, 6.38], [7.44, 4.11, 8.07], [8.78, 1.87, 8.43], [10.14, 0.38, 10.15], [7.43, 2.99, 10.47], [8.79, 1.5, 12.17], [8.79, 4.06, 12.57], [7.43, 2.65, 14.43], [8.81, 0.41, 14.43], [8.78, 4.1, 16.3], [8.78, 1.51, 16.7], [7.43, 2.99, 18.4], [10.13, 0.37, 18.71], [8.78, 1.87, 20.44], [7.43, 4.11, 20.79], [10.14, 0.74, 22.48], [8.79, 2.98, 22.84], [7.44, 4.47, 24.56], [10.14, 1.85, 24.88], [8.79, 3.34, 26.58], [11.49, 3.35, 2.28], [12.84, 1.86, 3.98], [10.14, 4.47, 4.3], [11.49, 2.98, 6.03], [12.84, 0.74, 6.37], [10.13, 4.12, 8.1], [11.49, 1.87, 8.43], [12.84, 0.38, 10.14], [10.12, 3.0, 10.5], [11.48, 1.49, 12.16], [11.49, 4.08, 12.55], [10.12, 2.68, 14.44], [11.51, 0.42, 14.43], [11.48, 4.09, 16.32], [11.5, 1.5, 16.7], [10.12, 3.01, 18.37], [12.85, 0.38, 18.72], [11.49, 1.87, 20.43], [10.14, 4.11, 20.77], [12.84, 0.74, 22.49], [11.49, 2.98, 22.83], [10.14, 4.47, 24.56], [12.84, 1.85, 24.88], [11.49, 3.34, 26.58], [0.67, 1.48, 12.32]], "top_of_the_easiest_route_A": [[2.03, 2.2, 0.0], [0.68, 4.43, 0.0], [0.68, 0.77, 1.88], [0.68, 0.77, 26.98], [4.73, 2.2, 0.0], [3.38, 4.43, 0.0], [3.38, 0.77, 1.88], [3.38, 0.77, 26.98], [7.44, 2.2, 0.0], [6.08, 4.43, 0.0], [6.08, 0.77, 1.88], [6.08, 0.77, 26.98], [10.14, 2.2, 0.0], [8.79, 4.43, 0.0], [8.79, 0.77, 1.88], [8.79, 0.77, 26.98], [12.84, 2.2, 0.0], [11.49, 4.43, 0.0], [11.49, 0.77, 1.88], [11.49, 0.77, 26.98], [0.67, 3.34, 2.28], [2.03, 1.85, 3.98], [-0.68, 4.46, 4.3], [0.67, 2.97, 6.02], [2.02, 0.73, 6.36], [-0.7, 4.1, 8.1], [0.67, 1.85, 8.41], [2.05, 0.35, 10.11], [-0.69, 2.98, 10.46], [0.67, 4.11, 12.55], [-0.67, 2.69, 14.5], [0.74, 0.41, 14.44], [0.65, 4.15, 16.34], [0.68, 1.54, 16.7], [-0.7, 3.04, 18.38], [2.04, 0.41, 18.72], [0.67, 1.89, 20.44], [-0.68, 4.13, 20.78], [2.02, 0.76, 22.49], [0.67, 3.0, 22.84], [-0.68, 4.48, 24.56], [2.03, 1.86, 24.88], [0.67, 3.35, 26.58], [3.38, 3.34, 2.28], [4.73, 1.85, 3.98], [2.03, 4.46, 4.3], [3.38, 2.96, 6.02], [4.73, 0.73, 6.36], [2.02, 4.09, 8.07], [3.38, 1.85, 8.42], [4.72, 0.35, 10.13], [2.07, 2.99, 10.43], [3.4, 1.01, 13.44], [3.37, 3.9, 12.59], [1.98, 2.79, 14.55], [3.38, 4.13, 16.32], [3.38, 1.51, 16.56], [2.04, 3.0, 18.38], [4.72, 0.4, 18.72], [3.38, 1.89, 20.43], [2.02, 4.13, 20.78], [4.73, 0.76, 22.5], [3.38, 3.0, 22.84], [2.03, 4.48, 24.56], [4.73, 1.86, 24.88], [3.38, 3.35, 26.58], [6.08, 3.34, 2.28], [7.44, 1.85, 3.98], [4.73, 4.46, 4.3], [6.08, 2.97, 6.02], [7.43, 0.72, 6.37], [4.74, 4.1, 8.09], [6.09, 1.85, 8.42], [7.43, 0.36, 10.14], [4.69, 2.96, 10.47], [6.01, 1.47, 12.16], [6.09, 4.04, 12.57], [4.78, 2.8, 14.54], [6.0, 0.43, 14.41], [6.1, 4.16, 16.34], [6.07, 1.54, 16.69], [4.71, 3.0, 18.38], [7.44, 0.41, 18.73], [6.08, 1.89, 20.44], [4.73, 4.13, 20.78], [7.43, 0.76, 22.49], [6.08, 3.0, 22.84], [4.73, 4.48, 24.56], [7.44, 1.86, 24.88], [6.08, 3.35, 26.58], [8.79, 3.34, 2.28], [10.14, 1.85, 3.98], [7.44, 4.46, 4.3], [8.79, 2.97, 6.02], [10.14, 0.72, 6.38], [7.45, 4.1, 8.1], [8.79, 1.84, 8.42], [10.14, 0.33, 10.16], [7.44, 2.96, 10.48], [8.79, 1.44, 12.13], [8.75, 3.96, 12.55], [7.42, 2.67, 14.47], [8.78, 0.46, 14.43], [8.78, 4.12, 16.33], [8.79, 1.54, 16.71], [7.45, 3.04, 18.38], [10.14, 0.4, 18.73], [8.79, 1.89, 20.45], [7.44, 4.13, 20.78], [10.14, 0.76, 22.49], [8.79, 3.0, 22.84], [7.44, 4.48, 24.56], [10.14, 1.86, 24.88], [8.79, 3.35, 26.58], [11.49, 3.34, 2.28], [12.84, 1.85, 3.98], [10.14, 4.46, 4.3], [11.5, 2.97, 6.02], [12.85, 0.72, 6.37], [10.13, 4.09, 8.07], [11.48, 1.84, 8.42], [12.83, 0.35, 10.13], [10.14, 2.98, 10.46], [11.48, 1.44, 12.13], [11.53, 3.96, 12.54], [10.13, 2.72, 14.42], [11.5, 0.47, 14.42], [11.48, 4.12, 16.32], [11.49, 1.54, 16.71], [10.14, 3.02, 18.41], [12.83, 0.41, 18.73], [11.49, 1.89, 20.45], [10.14, 4.14, 20.79], [12.84, 0.76, 22.49], [11.49, 3.0, 22.84], [10.14, 4.48, 24.56], [12.84, 1.86, 24.88], [11.49, 3.35, 26.58], [0.76, 1.49, 12.16]]}, "run_times": ["search for forms and paths on the learned potential PET-MAD, 16 runs (95 to 140 atoms): 2 to 2,461 s each on 8 vCPUs (AMD EPYC, Intel Xeon).", "search for forms and paths on the learned potential PET-MAD, 2 runs (139 to 141 atoms): 563 to 5,099 s each on 16 vCPUs (AMD EPYC, Intel Xeon).", "force constants on the learned potential PET-MAD, from which DFT's optimiser starts, 14 runs (139 to 140 atoms): 38 to 180 s each on 8 vCPUs (AMD EPYC, Intel Xeon).", "r²SCAN relaxations of forms, paths and saddles in the DFT code, 16 runs (139 to 140 atoms): 14 to 127 s each on one H100.", "r²SCAN single point, with a search for lower electronic states, in the DFT code, 23 runs (95 to 140 atoms): 33 to 99 s each on one H100.", "PBEsol stresses of the perfect crystal, for its lattice, in the DFT code (2 atoms): 13 s on 16 vCPUs (AMD EPYC).", "PBEsol single point, with a search for lower electronic states, in the DFT code, 7 runs (139 to 140 atoms): 22 to 26 s each on one H100.", "RPBE stresses of the perfect crystal, for its lattice, in the DFT code (2 atoms): 13 s on 16 vCPUs (AMD EPYC).", "RPBE single point, with a search for lower electronic states, in the DFT code, 7 runs (139 to 140 atoms): 23 to 29 s each on one H100.", "PBEsol single point, with a search for lower electronic states, in the DFT code (140 atoms): 348 s on 16 vCPUs (AMD EPYC).", "RPBE single point, with a search for lower electronic states, in the DFT code (140 atoms): 343 s on 16 vCPUs (AMD EPYC).", "r²SCAN relaxations of forms, paths and saddles in the DFT code, 7 runs (95 to 96 atoms): 265 to 959 s each on 8 vCPUs (AMD EPYC 9755).", "PBEsol single point, with a search for lower electronic states, in the DFT code, 4 runs (95 to 96 atoms): 238 to 497 s each on 8 vCPUs (AMD EPYC, AMD EPYC 9755).", "RPBE single point, with a search for lower electronic states, in the DFT code, 4 runs (95 to 96 atoms): 251 to 551 s each on 8 vCPUs (AMD EPYC, AMD EPYC 9755)."]}